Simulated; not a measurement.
{"series": "Adsorption of Si2Cl6 on monoclinic ZrO₂(-111)", "what_changes": "how the surface is ended", "about": "These values are gathered from the members' own records, and the series may have further members that aren't given here. A pair of members is compared in the methods that have both. The methods disagree on it if two put it in opposite orders, each by more than any stated margin, and it's otherwise too close to tell if one is within that margin. Signs are counted likewise. A percentage is null where the mean size is within the margin. Agreement between methods doesn't show that they're right.", "quantities": [{"quantity": "adsorption energy, in eV", "methods_and_checks": ["Plane-wave PAW DFT, with one adsorbate in a periodic slab's cell. A learned potential proposed the poses, r²SCAN+rVV10 relaxed the best, and the other functionals took its lowest structure, which they relaxed again on metals and left as it was elsewhere, so another form may be lower in them. Each value is for the lowest structure found in which the adsorbate stays whole, counted from the clean slab and the free adsorbate, and is negative for binding. A member that reacted in every start, or in effect in its lowest structure, is missing. Reactions weren't searched for and no barrier was calculated, so a member with no remark on a lower product may be only metastable too. Members can also differ in their cell, as each one's coverage shows, and unlike surfaces in their slab's thickness and in how fully they're ended."], "members": [{"member": "bare monoclinic ZrO₂(-111)", "note": "0.8 per nm²; Si bonded to the surface's O at 1.64 Å; the search also met a lower product of a reaction, at -4.25 eV in r²SCAN+rVV10; its class is unchecked against measurements", "r²SCAN+rVV10": -2.45, "rev-vdW-DF2": -2.04, "RPBE-D3": -1.7, "HSE06-D3": -2.86, "ωB97M-V": -2.72}, {"member": "fluorinated monoclinic ZrO₂(-111), with 18.0 F per nm²", "note": "0.8 per nm²; no bond to the surface; counted from a metastable form of the clean slab; its class is unchecked against measurements", "r²SCAN+rVV10": -0.54, "rev-vdW-DF2": -0.42, "RPBE-D3": -0.45, "HSE06-D3": -0.72, "ωB97M-V": -0.59}, {"member": "hydroxylated monoclinic ZrO₂(-111), with 4.5 bridging OH per nm²", "note": "0.8 per nm²; Cl bonded to the surface's Zr at 2.66 Å, hydrogen-bonded, with 1 Si–Cl bond much stretched, with 1 Zr–O bond of the slab opened; its class is unchecked against measurements; its own record has a doubt", "r²SCAN+rVV10": -2.53, "rev-vdW-DF2": -2.12, "RPBE-D3": -1.86, "HSE06-D3": -3.01, "ωB97M-V": -2.71}], "agreement": {"margin": 0.05, "all methods": {"on_each_member's_sign": {"agree": 3, "disagree": 0}, "on_each_pair's_order": {"agree": 2, "disagree": 0, "too_close_to_tell": 1}}, "rev-vdW-DF2 against r²SCAN+rVV10": {"on_each_member's_sign": {"agree": 3, "disagree": 0}, "on_each_pair's_order": {"agree": 3, "disagree": 0}, "mean_difference": 0.313, "mean_absolute_difference_as_percent_of_the_mean_size": 17.0, "mean_absolute_difference_in_changes_between_members_as_percent_of_their_mean_size": 14.6}, "RPBE-D3 against r²SCAN+rVV10": {"on_each_member's_sign": {"agree": 3, "disagree": 0}, "on_each_pair's_order": {"agree": 3, "disagree": 0}, "mean_difference": 0.503, "mean_absolute_difference_as_percent_of_the_mean_size": 27.4, "mean_absolute_difference_in_changes_between_members_as_percent_of_their_mean_size": 33.2}, "HSE06-D3 against r²SCAN+rVV10": {"on_each_member's_sign": {"agree": 3, "disagree": 0}, "on_each_pair's_order": {"agree": 3, "disagree": 0}, "mean_difference": -0.357, "mean_absolute_difference_as_percent_of_the_mean_size": 19.4, "mean_absolute_difference_in_changes_between_members_as_percent_of_their_mean_size": 15.1}, "ωB97M-V against r²SCAN+rVV10": {"on_each_member's_sign": {"agree": 3, "disagree": 0}, "on_each_pair's_order": {"agree": 2, "disagree": 0, "too_close_to_tell": 1}, "mean_difference": -0.167, "mean_absolute_difference_as_percent_of_the_mean_size": 9.1, "mean_absolute_difference_in_changes_between_members_as_percent_of_their_mean_size": 11.1}}}]}